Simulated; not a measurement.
{"series": "Ordered monolayers: R = 11-hydroxyundecyl; bare Ir(111); 3.93 molecules per nm²", "what_changes": "the head", "about": "These values are gathered from the members' own records, and the series may have further members that aren't given here. A pair of members is compared in the methods that have both. The methods disagree on it if two put it in opposite orders, each by more than any stated margin, and it's otherwise too close to tell if one is within that margin. Signs are counted likewise. A percentage is null where the mean size is within the margin. Agreement between methods doesn't show that they're right.", "quantities": [{"quantity": "the energy of the equation, per molecule, in eV"}, {"quantity": "the change of work function, in eV", "methods_and_checks": ["Plane-wave PAW DFT in VASP 6.6.1, at 0 K with no vibrations. rev-vdW-DF2 relaxed the structures, and r²SCAN+rVV10, optB88-vdW and BEEF-vdW are single points on those. These calculations missed our marks against measured monolayers, as their changes of work function are off by 69 to 87%, mostly too negative, and their energies are unchecked. A second, harder search of 55 random layers found a packing over 0.1 eV lower for 3 of them, by up to 0.3 eV (16%). It moved their changes of work function, which depend strongly on the packing, by about 0.14 eV (12%) on average, and by up to 1.6 eV."], "members": [{"member": "R–COOH → RCOO* + ½ H₂", "rev-vdW-DF2": -3.13, "r²SCAN+rVV10": -3.13, "optB88-vdW": -3.07, "BEEF-vdW": -2.95}, {"member": "R–PO(OH)₂ → RPO₃H* + ½ H₂", "rev-vdW-DF2": -1.92, "r²SCAN+rVV10": -1.9, "optB88-vdW": -1.87, "BEEF-vdW": -1.75}, {"member": "R–SH → RS* + ½ H₂", "rev-vdW-DF2": -2.22, "r²SCAN+rVV10": -2.21, "optB88-vdW": -2.17, "BEEF-vdW": -2.05}], "agreement": {"margin": 0.3, "all methods": {"on_each_member's_sign": {"agree": 3, "disagree": 0}, "on_each_pair's_order": {"agree": 2, "disagree": 0, "too_close_to_tell": 1}}, "r²SCAN+rVV10 against rev-vdW-DF2": {"on_each_member's_sign": {"agree": 3, "disagree": 0}, "on_each_pair's_order": {"agree": 2, "disagree": 0, "too_close_to_tell": 1}, "mean_difference": 0.01, "mean_absolute_difference_as_percent_of_the_mean_size": 0.4, "mean_absolute_difference_in_changes_between_members_as_percent_of_their_mean_size": 1.7}, "optB88-vdW against rev-vdW-DF2": {"on_each_member's_sign": {"agree": 3, "disagree": 0}, "on_each_pair's_order": {"agree": 2, "disagree": 0, "too_close_to_tell": 1}, "mean_difference": 0.0533, "mean_absolute_difference_as_percent_of_the_mean_size": 2.2, "mean_absolute_difference_in_changes_between_members_as_percent_of_their_mean_size": 0.8}, "BEEF-vdW against rev-vdW-DF2": {"on_each_member's_sign": {"agree": 3, "disagree": 0}, "on_each_pair's_order": {"agree": 2, "disagree": 0, "too_close_to_tell": 1}, "mean_difference": 0.173, "mean_absolute_difference_as_percent_of_the_mean_size": 7.2, "mean_absolute_difference_in_changes_between_members_as_percent_of_their_mean_size": 0.8}}}]}